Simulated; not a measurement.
{"formula": "AgInGa4Te8", "space_group": "C2", "property": "surface energy and band edges", "of": {"face": "(1 1 -1)", "terminations": ["half a plane of Te, with AgIn at 0.74 Å beneath it as cut", "half a plane of Te, with 2 Te at 1.34 Å and Ga at 1.90 Å beneath it as cut"]}, "method": {"name": "r²SCAN+rVV10 on a slab", "program": "dft"}, "notes": ["The cut leaves half of one plane on each side, and a face that ends in a whole plane can have very different values.", "The cut breaks 2.5 Ag–Te (2.75 to 2.76 Å), 2.5 Ga–Te (2.59 to 2.69 Å) and 1.2 In–Te (2.81 Å) bonds per nm², for the two new faces together.", "The slab's two sides differ, so its energy and stress are their means, and any pair of numbers is in the order of the terminations.", "The slab is bare and stoichiometric. A learned potential (PET-OMat) chose its cut.", "The values leave out spin–orbit coupling.", "The remaining notes are on the crystal's structure and ground state.", "r²SCAN+rVV10 puts Cu's and Ag's filled d levels too high, so such a compound's gap is typically 0.6 to 1.1 eV too narrow, and can close.", "With spin–orbit coupling a gap in r²SCAN+rVV10 is usually too narrow, so it needn't be nearer the real one than the gap without."], "caution": "Some of these results are doubtful; see the notes after them.", "values": {"mean_surface_energy_J_per_m2": null, "ionisation_energy_eV": null, "electron_affinity_eV": null}, "structure": {"cell": {"a": 8.652, "b": 11.828, "c": 8.65, "beta": 90.25}, "sites": [["Ag", "2a", 0, 0, 0], ["In", "2b", 0, 0.5052, 0.5], ["Ga", "2a", 0, 0.5145, 0], ["Ga", "2b", 0, 0.99, 0.5], ["Ga", "4c", 0.2379, 0.7528, 0.2463], ["Te", "4c", 0.0079, 0.366, 0.2352], ["Te", "4c", 0.0204, 0.8635, 0.7429], ["Te", "4c", 0.2319, 0.1395, 0.4861], ["Te", "4c", 0.2452, 0.6398, 0.9879]], "relaxed_in": "r²SCAN+rVV10", "starting_structure": "a guess, made by putting other elements into another crystal's structure, and relaxing or resizing it with learned potentials", "slab": {"atoms": 42, "thickness_A": 16.3, "surface_cell": {"a": 7.33, "b": 11.32, "gamma": 101.4}}}, "ground_state": {"method": "r²SCAN+rVV10", "program": "dft", "energy_above_hull_meV_per_atom": 0, "magnetic_order": "none"}, "notes_on_the_results": {"notes": ["As cut, the slab has an electric field inside, from a polar cut or from charge that passes between its sides, and it wasn't relaxed. Another termination of this face needn't have one. Such a field tilts a slab's levels, and makes its energy depend on its thickness. So its figures are unreliable, and none is given as a value."], "on_the_method": {"known_error": "None applies, since it gives no value."}}, "run_times": {"this_property": ["The learned potential PET-OMat, first guess at the structure, which DFT may not use (14 atoms): 9 s on 4 vCPUs (AMD EPYC).", "The learned potential PET-OMat, screening and relaxations of candidate slabs, 4 runs (at most 128 atoms): from 63 s (1 face) to 6.2 min (17 faces) on 16 vCPUs, summing to 11 min.", "r²SCAN+rVV10 relaxation in a fixed cell, 6 runs (cell with vacuum): from 82 s (42 atoms, 6 k-points, 6 steps) to 10 min (84 atoms, 8 k-points, 7 steps) on 16 vCPUs (Intel Xeon), summing to 25 min.", "r²SCAN+rVV10 single point, 28 runs: from 18 s (28 atoms, 32 k-points) to 14 min (84 atoms, 32 k-points, cell with vacuum) on 16 vCPUs, summing to 60 min.", "r²SCAN+rVV10 single point with band energies, 3 runs (cell with vacuum): from 2.1 min (42 atoms, 16 k-points, bands at 20 k-points) to 12 min (70 atoms, 12 k-points, bands at 14 k-points) on 16 vCPUs (Intel Xeon), summing to 25 min.", "r²SCAN+rVV10 single point with band energies, 2 runs (14 atoms, bands at 1 k-point): 66 s (48 k-points) and 70 s (45 k-points) on 4 vCPUs (Intel Xeon).", "HSE06 single point with band energies (14 atoms, 45 k-points, bands at 2 k-points): 3.5 min on 32 vCPUs (Intel Xeon).", "HSE06 single point (14 atoms, 45 k-points): 3.7 min on 32 vCPUs (AMD EPYC).", "HSE06 single point, 3 runs (cell with vacuum): from 3.5 min (42 atoms, 4 k-points) to 18 min (56 atoms, 6 k-points) on 16 vCPUs (Intel Xeon), summing to 26 min.", "Together these used 43 vCPU-hours.", "These runs were for 6 cuts of its faces together."]}}